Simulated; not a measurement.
{"series": "Pairs of Zr on a site of Ga with a defect on a site of Ga in β-Ga2O3, at the charge 0", "what_changes": "the partner", "about": "These values are gathered from the members' own records, and the series may have further members that aren't given here. A pair of members is compared in the methods that have both. The methods disagree on it if two put it in opposite orders, each by more than any stated margin, and it's otherwise too close to tell if one is within that margin. Signs are counted likewise. A percentage is null where the mean size is within the margin. Agreement between methods doesn't show that they're right.", "quantities": [{"quantity": "the relaxation volume, in Å³", "methods_and_checks": ["Plane-wave PAW DFT, from supercells' stresses, with each method on its own lattice. Against measurements, and as a share of their mean size, HSE06 missed the volumes of 12 dopants in Si, Ge, GaAs and diamond by 20% on average, the pressure shifts of 16 levels in Si, Ge, GaAs and InP by 19%, and the traceless dipoles of 6 defects in Si and diamond by 26%, with every clear sign right. Most of those levels' shifts are largely the band's own. No other host was checked, and so no oxide or nitride."], "members": [{"member": "Be on a site of Ga", "HSE06": -0.8, "DD-r²SCAN": -0.3, "r²SCAN": -0.7}, {"member": "Ca on a site of Ga", "HSE06": 21.0, "DD-r²SCAN": 21.0, "r²SCAN": 21.0, "HSEsol": 20.4}, {"member": "Fe on a site of Ga", "HSE06": 12.9, "DD-r²SCAN": 13.2, "r²SCAN": 12.5}, {"member": "Li on a site of Ga", "HSE06": 8.7, "DD-r²SCAN": 8.6, "r²SCAN": 8.2}, {"member": "Zn on a site of Ga", "HSE06": 12.2, "DD-r²SCAN": 12.2, "r²SCAN": 12.0}, {"member": "a vacancy of Ga", "HSE06": 4.9, "DD-r²SCAN": 5.1, "r²SCAN": 4.6}], "agreement": {"margin": 0.7, "all methods": {"on_each_member's_sign": {"agree": 5, "disagree": 0, "too_close_to_tell": 1}, "on_each_pair's_order": {"agree": 14, "disagree": 0, "too_close_to_tell": 1}}, "DD-r²SCAN against HSE06": {"on_each_member's_sign": {"agree": 5, "disagree": 0, "too_close_to_tell": 1}, "on_each_pair's_order": {"agree": 14, "disagree": 0, "too_close_to_tell": 1}, "mean_difference": 0.15, "mean_absolute_difference_as_percent_of_the_mean_size": 1.8, "mean_absolute_difference_in_changes_between_members_as_percent_of_their_mean_size": 3.0}, "r²SCAN against HSE06": {"on_each_member's_sign": {"agree": 5, "disagree": 0, "too_close_to_tell": 1}, "on_each_pair's_order": {"agree": 14, "disagree": 0, "too_close_to_tell": 1}, "mean_difference": -0.217, "mean_absolute_difference_as_percent_of_the_mean_size": 2.5, "mean_absolute_difference_in_changes_between_members_as_percent_of_their_mean_size": 3.2}}}]}